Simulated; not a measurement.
{"series": "Tensile strength of grain boundaries of Mo (bcc) with B", "what_changes": "the boundary, and with it the coverage", "about": "These values are gathered from the members' own records, and the series may have further members that aren't given here. A pair of members is compared in the methods that have both. The methods disagree on it if two put it in opposite orders, each by more than any stated margin, and it's otherwise too close to tell if one is within that margin. Signs are counted likewise. A percentage is null where the mean size is within the margin. Agreement between methods doesn't show that they're right.", "quantities": [{"quantity": "the ideal tensile strength, in GPa", "methods_and_checks": ["Plane-wave PAW DFT in VASP 6.6.1 (our patched build, which its runs name), at 0 K, without vibrations or spin–orbit coupling. A periodic bicrystal is stretched along its boundaries' normal, with its width held at the bulk's and no shear strain, and its atoms are relaxed at each step. The strength is the highest normal stress on that path. r²SCAN, PBEsol and RPBE each have a path of their own, on their own lattice and with their own random shaking. The cell is too small for a crack or a dislocation to start locally, so this is an ideal strength, far above a real one. In our tests, other shaking and a finer k-mesh changed 15 strengths of six boundaries by a median 2%, but one by over 10% (Cu with Bi), and moved Cu's stresses before the peak by up to 9% of its strength, and Al's by about 5%. Merely rerunning an Ir boundary that rearranges changed its strength by up to 12%. Doubling the cell's narrow side lowered the strength of Mo's Σ5 (310) by 11%, and made the Σ3 (111) of Mo and W give way sooner too, but didn't change that of NiAl's Σ5 (310). A second code, our DFT code, with the unstretched cell's height and shear relaxed, gave seven r²SCAN strengths from 5% lower to 0.5% higher. This sort passed its lab check, of the sign of a guest's effect in metals, but with no margin. By the median of two or three boundaries, r²SCAN had the right sign for 36 of 37 pairs of guest and metal that mechanical tests find embrittled, and for 4 of 6 that they find strengthened. Three of those six changes are within 2% of zero, and it wrongly has Th weaken Ir by about 30%. Two more pairs had too few values. Most of the measurements are loose, and the strengths' sizes are unchecked."], "members": [{"member": "Σ3 (111)[1-10] symmetric tilt boundary, at 5.8 atoms per nm²", "r²SCAN": 34.9, "PBEsol": 35.2, "RPBE": 29.9}, {"member": "Σ5 (310)[001] symmetric tilt boundary, at 3.2 atoms per nm²", "r²SCAN": 31.4, "PBEsol": 33.5, "RPBE": 28.6}, {"member": "Σ9 (114)[1-10] symmetric tilt boundary, at 4.7 atoms per nm²", "r²SCAN": 40.4, "PBEsol": 41.9, "RPBE": 36.3}], "agreement": {"margin": 2.1, "all methods": {"on_each_member's_sign": {"agree": 3, "disagree": 0}, "on_each_pair's_order": {"agree": 2, "disagree": 0, "too_close_to_tell": 1}}, "PBEsol against r²SCAN": {"on_each_member's_sign": {"agree": 3, "disagree": 0}, "on_each_pair's_order": {"agree": 2, "disagree": 0, "too_close_to_tell": 1}, "mean_difference": 1.3, "mean_absolute_difference_as_percent_of_the_mean_size": 3.7, "mean_absolute_difference_in_changes_between_members_as_percent_of_their_mean_size": 20.0}, "RPBE against r²SCAN": {"on_each_member's_sign": {"agree": 3, "disagree": 0}, "on_each_pair's_order": {"agree": 2, "disagree": 0, "too_close_to_tell": 1}, "mean_difference": -3.97, "mean_absolute_difference_as_percent_of_the_mean_size": 11.2, "mean_absolute_difference_in_changes_between_members_as_percent_of_their_mean_size": 24.4}}}, {"quantity": "its change from that of the clean boundary, in per cent", "methods_and_checks": ["Plane-wave PAW DFT in VASP 6.6.1 (our patched build, which its runs name), at 0 K, without vibrations or spin–orbit coupling. A periodic bicrystal is stretched along its boundaries' normal, with its width held at the bulk's and no shear strain, and its atoms are relaxed at each step. The strength is the highest normal stress on that path. r²SCAN, PBEsol and RPBE each have a path of their own, on their own lattice and with their own random shaking. The cell is too small for a crack or a dislocation to start locally, so this is an ideal strength, far above a real one. In our tests, other shaking and a finer k-mesh changed 15 strengths of six boundaries by a median 2%, but one by over 10% (Cu with Bi), and moved Cu's stresses before the peak by up to 9% of its strength, and Al's by about 5%. Merely rerunning an Ir boundary that rearranges changed its strength by up to 12%. Doubling the cell's narrow side lowered the strength of Mo's Σ5 (310) by 11%, and made the Σ3 (111) of Mo and W give way sooner too, but didn't change that of NiAl's Σ5 (310). A second code, our DFT code, with the unstretched cell's height and shear relaxed, gave seven r²SCAN strengths from 5% lower to 0.5% higher. This sort passed its lab check, of the sign of a guest's effect in metals, but with no margin. By the median of two or three boundaries, r²SCAN had the right sign for 36 of 37 pairs of guest and metal that mechanical tests find embrittled, and for 4 of 6 that they find strengthened. Three of those six changes are within 2% of zero, and it wrongly has Th weaken Ir by about 30%. Two more pairs had too few values. Most of the measurements are loose, and the strengths' sizes are unchecked."], "members": [{"member": "Σ3 (111)[1-10] symmetric tilt boundary, at 5.8 atoms per nm²", "r²SCAN": -8.4, "PBEsol": -11.1, "RPBE": -11.7}, {"member": "Σ5 (310)[001] symmetric tilt boundary, at 3.2 atoms per nm²", "r²SCAN": 1.6, "PBEsol": 6.9, "RPBE": 8.1}, {"member": "Σ9 (114)[1-10] symmetric tilt boundary, at 4.7 atoms per nm²", "r²SCAN": 47.5, "PBEsol": 41.5, "RPBE": 46.6}], "agreement": {"margin": 10.0, "all methods": {"on_each_member's_sign": {"agree": 1, "disagree": 0, "too_close_to_tell": 2}, "on_each_pair's_order": {"agree": 2, "disagree": 0, "too_close_to_tell": 1}}, "PBEsol against r²SCAN": {"on_each_member's_sign": {"agree": 1, "disagree": 0, "too_close_to_tell": 2}, "on_each_pair's_order": {"agree": 2, "disagree": 0, "too_close_to_tell": 1}, "mean_difference": -1.13, "mean_absolute_difference_as_percent_of_the_mean_size": 24.3, "mean_absolute_difference_in_changes_between_members_as_percent_of_their_mean_size": 20.2}, "RPBE against r²SCAN": {"on_each_member's_sign": {"agree": 1, "disagree": 0, "too_close_to_tell": 2}, "on_each_pair's_order": {"agree": 2, "disagree": 0, "too_close_to_tell": 1}, "mean_difference": 0.767, "mean_absolute_difference_as_percent_of_the_mean_size": 18.6, "mean_absolute_difference_in_changes_between_members_as_percent_of_their_mean_size": 17.5}}}]}